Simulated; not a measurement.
{"material": "R3m BaTiO₃(11-20) on I-42d AgGaS₂(101)", "family": "junctions of semiconductors and insulators", "design": {"substrate": "AgGaS2", "film": "BaTiO3 R3m", "fit": 1}, "method": "One abrupt interface between two stoichiometric slabs in vacuum, at 0 K, with the film strained to the substrate. Indices are on the axes of each space group's standard setting. Each crystal was relaxed beforehand in r²SCAN+rVV10 in VASP. The learned potential PET-MAD ranked its faces and endings, and with D3 chose the arrangement, and but for magnetic metals and some other magnets set the film's thinning and inner displacements and each slab's far face, which DFT holds as they are. r²SCAN+rVV10 in our DFT code (PAW, 480 eV, dipole correction) relaxed up to 6 Å on each side of the interface, and the same atoms of each slab alone, for up to three pairs of endings. The values are those of the pair with the highest work of separation less the cost of its two cuts, which is the potential's less what the bare slabs gain in DFT. Band edges are those of the unstrained bulk crystals in HSE06, plus any spin–orbit shift from r²SCAN in VASP, lined up by the atoms' potentials in each slab's middle, and followed to the interface along any field there.", "check_against_measurements": {"summary": "The valence offsets were compared with published measurements on 103 pairs, whatever face was measured, and the conduction offsets on 40, many of them derived from measured gaps. They were 0.91 and 0.93 eV off (root mean square). Half of the valence offsets were within 0.38 eV, but 19 missed by over 1 eV, and the worst by 3.9 eV. Sorted afterwards, those with a face that is said to be made neutral by a partly filled plane, or with a warning of a field, did no better than predicting no change, and those with a gap of over 6 eV were about 1.2 eV off. The work and the dipole are unchecked. About a fifth of the library was added after this comparison: most of its magnets, ordered alloys and semimetals, every crystal of over 24 atoms, and those with Pr, Nd or a noble gas.", "properties": {"valence offset": {"bar": "missed, with a mean error in a change of 0.92 eV, against a bar of 0.35 and 1.76 for predicting no change", "least_change_taken_as_resolved": "0.95 eV"}, "conduction offset": {"bar": "missed, with a mean error in a change of 0.70 eV, against a bar of 0.35 and 1.42 for predicting no change", "least_change_taken_as_resolved": "0.95 eV"}}}, "known_limit": "Our DFT code often warns that a k-mesh, which is shifted off Γ, lacks the crystal's symmetry. For 107 bulk crystals with that warning, the HSE06 gaps were within 0.1 eV of VASP's. Its effect on the slabs is untested.", "warnings": ["Nothing tests how far the two crystals would react in time, or whether this interface could be grown. Other faces, endings or oxygen contents can give very different values."], "caution": "Some of these results are doubtful; see the notes after them.", "substrate": {"formula": "AgGaS2", "space_group": "I-42d", "lattice_lengths_A": [5.735, 5.735, 10.313], "face": "(101)", "cells_in_the_ending": 1, "outer_planes_before_relaxing": "S, Ga at 0.4 Å, S at 1.1 Å, Ga at 1.7 Å", "on_the_relaxed_bare_face": "each element's outermost atom lies at a depth of 0.0 Å for S, 1.0 Å for Ga and 2.8 Å for Ag", "hse06_gap_eV": 2.27, "r2scan_rvv10_gap_without_spin_orbit_coupling_eV": 1.56, "spin_orbit_coupling_included": true, "bare_ionisation_energy_eV": 6.57, "bare_electron_affinity_eV": 4.29}, "film": {"formula": "BaTiO3", "space_group": "R3m", "lattice_lengths_A": [5.654, 5.654, 6.944], "face": "(11-20)", "cells_in_the_ending": 1, "outer_planes_before_relaxing": "O, BaTiO at 1.4 Å, O₂ at 2.8 Å (the cut goes through a plane of O₂, and leaves it partly filled, with O)", "on_the_relaxed_bare_face": "each element's outermost atom lies at a depth of 0.0 Å for O, 1.1 Å for Ba and 1.2 Å for Ti", "note": "The lattice lengths are the unstrained crystal's, and the bare levels the strained film's.", "hse06_gap_eV": 3.67, "r2scan_rvv10_gap_without_spin_orbit_coupling_eV": 2.6, "spin_orbit_coupling_included": true, "bare_ionisation_energy_eV": 7.07, "bare_electron_affinity_eV": 3.4}, "fit": "3 cells of BaTiO₃(11-20) on 2 of AgGaS₂(101), with [1-102] along [010], in 67.7 Å² and 185 atoms; the film is strained by +1.2% and −1.7% in the plane and +0.9% along its normal", "values": {"valence_offset_eV": -1.6, "conduction_offset_eV": -0.2, "work_of_separation_J_per_m2": 0.8, "shortest_distance_across_A": 1.85, "interface_dipole_eV": -1.09, "alignment": "staggered (type II), with the lower conduction edge in BaTiO₃ and the higher valence edge in AgGaS₂"}, "standard_errors": {}, "definitions": {"valence_offset_eV": "The film's valence edge less the substrate's.", "conduction_offset_eV": "The film's conduction edge less the substrate's.", "work_of_separation_J_per_m2": "The energy to part the interface into two relaxed slabs, with the film still strained.", "shortest_distance_across_A": "The shortest distance between an atom of the substrate and one of the film.", "interface_dipole_eV": "How far joining raises the film's levels against the substrate's, from where a common vacuum level puts them."}, "search": ["the learned potential PET-MAD, with D3's dispersion, relaxed 64 placings of 2 pairs of endings, and has a work of separation of 0.81 J/m² for this one", "AgGaS₂ ends, before relaxing and in one cell of its face, in S, Ga at 0.4 Å, S at 1.1 Å, Ga at 1.7 Å", "BaTiO₃ ends, before relaxing and in one cell of its face, in O, BaTiO at 1.4 Å, O₂ at 2.8 Å (the cut goes through a plane of O₂, and leaves it partly filled, with O)"], "other_endings": ["in the same DFT with AgGaS₂ ending in Ag, S at 0.6 Å, Ag at 1.3 Å, S at 2.1 Å, which ranks 0.27 J/m² behind: valence offset −1.72 eV, conduction offset −0.32 eV, dipole −0.87 eV and work of separation 0.53 J/m², with a bare ionisation energy of 6.22 eV for AgGaS₂ and O–Ag nearest across (its joined cell's furthest atom, of Ag, moved 1.27 Å; less sure, for a rearranged joined cell)"], "bonding": "shortest distance across 1.85 Å (O–Ga, the film's atom first); contacts within 1.17 times their covalent radii and 0.7 Å of both atoms' shortest: O–Ga 1.5 per nm² at 1.85 Å, Ba–S 5.9 per nm² at 3.09–3.45 Å, Ba–Ga 1.5 per nm² at 3.55 Å", "structure": {"cell_A": [[5.735, 0.0, 0.0], [0.0, 11.8, 0.0], [0.0, 0.0, 60.48]], "symbols": "Ag S Ag S Ga S Ga S Ag S Ag S Ga S Ga S Ag S Ag S Ga S Ga S Ag S Ag S Ga S Ga S Ag S Ag S Ga S Ga S Ag S Ag S Ga S Ga S Ag S Ag S Ga S Ga S Ag S Ag S Ga S Ga S Ag S Ag S Ga S Ga S Ag S Ag S Ga S Ga S O Ba Ti O O O Ba Ti O O O Ba Ti O O O Ba Ti O O O Ba Ti O O O Ba Ti O O O Ba Ti O O O Ba Ti O O O Ba Ti O O O Ba Ti O O O Ba Ti O O O Ba Ti O O O Ba Ti O O O Ba Ti O O O Ba Ti O O O Ba Ti O O O Ba Ti O O O Ba Ti O O O Ba Ti O O O Ba Ti O O O Ba Ti O O", "substrate_atoms": 80, "positions_from_the_learned_potential_A": [[2.69, 4.28, 8.39], [0.87, 5.69, 7.93], [5.45, 1.11, 9.17], [4.42, 3.37, 9.7], [0.08, 5.21, 9.97], [1.68, 1.09, 10.69], [2.86, 2.94, 11.35], [1.43, 4.65, 11.76], [0.02, 0.66, 12.57], [4.08, 2.48, 13.21], [5.73, 4.3, 13.84], [1.43, 0.33, 14.65], [2.87, 2.05, 15.09], [1.65, 3.87, 15.72], [2.87, 5.69, 16.34], [4.3, 1.51, 16.78], [5.73, 3.44, 17.6], [4.08, 5.26, 18.22], [2.87, 1.19, 18.85], [1.43, 3.12, 19.67], [2.87, 4.83, 20.1], [4.52, 0.76, 20.73], [5.73, 2.58, 21.36], [4.3, 4.3, 21.79], [2.87, 0.33, 22.61], [1.22, 2.15, 23.24], [2.87, 3.97, 23.86], [4.3, 0.0, 24.68], [5.73, 1.72, 25.12], [4.52, 3.54, 25.74], [5.73, 5.37, 26.37], [1.43, 1.18, 26.8], [2.77, 3.18, 27.57], [1.23, 5.05, 28.24], [0.14, 0.69, 28.92], [4.39, 2.7, 29.45], [0.08, 4.37, 30.08], [1.66, 0.41, 30.89], [3.07, 2.2, 31.21], [1.59, 3.82, 31.6], [5.55, 10.18, 8.39], [3.74, 11.59, 7.93], [2.59, 7.01, 9.17], [1.55, 9.27, 9.7], [2.95, 11.11, 9.97], [4.55, 6.99, 10.69], [5.73, 8.84, 11.35], [4.29, 10.55, 11.76], [2.89, 6.56, 12.57], [1.22, 8.38, 13.21], [2.87, 10.2, 13.84], [4.3, 6.23, 14.65], [5.73, 7.95, 15.09], [4.52, 9.77, 15.72], [5.73, 11.59, 16.34], [1.43, 7.41, 16.78], [2.87, 9.34, 17.6], [1.22, 11.16, 18.22], [5.73, 7.09, 18.85], [4.3, 9.02, 19.67], [5.73, 10.73, 20.1], [1.65, 6.66, 20.73], [2.87, 8.48, 21.36], [1.43, 10.2, 21.79], [5.73, 6.23, 22.61], [4.08, 8.05, 23.24], [5.73, 9.87, 23.86], [1.43, 5.9, 24.68], [2.87, 7.62, 25.12], [1.65, 9.44, 25.74], [2.87, 11.27, 26.37], [4.3, 7.08, 26.82], [5.68, 9.05, 27.64], [4.03, 10.84, 28.29], [3.15, 6.58, 29.04], [1.56, 8.55, 29.57], [2.77, 10.41, 30.2], [4.57, 6.13, 31.06], [5.46, 8.14, 30.73], [4.38, 9.83, 31.7], [1.43, 6.15, 52.55], [5.73, 8.12, 51.49], [2.64, 6.15, 51.31], [3.06, 8.13, 51.4], [1.52, 6.16, 49.89], [4.47, 6.16, 49.99], [2.88, 8.11, 48.5], [5.64, 6.12, 48.56], [0.08, 8.14, 48.55], [4.41, 6.16, 47.14], [1.54, 6.16, 47.08], [5.73, 8.1, 45.68], [2.78, 6.1, 45.68], [2.94, 8.14, 45.68], [1.54, 6.16, 44.29], [4.41, 6.16, 44.23], [2.86, 8.1, 42.83], [5.65, 6.1, 42.83], [0.07, 8.14, 42.83], [4.41, 6.16, 41.43], [1.54, 6.16, 41.38], [5.73, 8.1, 39.98], [2.78, 6.1, 39.98], [2.94, 8.14, 39.98], [1.52, 6.14, 38.62], [4.38, 6.12, 38.53], [2.86, 8.12, 37.18], [5.64, 6.18, 37.12], [0.03, 8.1, 37.14], [4.45, 6.1, 35.72], [1.5, 6.16, 35.85], [5.66, 8.12, 34.28], [2.6, 6.19, 34.39], [3.03, 8.08, 34.41], [1.36, 6.27, 33.2], [1.43, 10.09, 52.55], [5.73, 0.25, 51.49], [2.64, 10.08, 51.31], [3.06, 0.26, 51.4], [1.52, 10.09, 49.89], [4.47, 10.09, 49.99], [2.88, 0.24, 48.5], [5.64, 10.05, 48.56], [0.08, 0.27, 48.55], [4.41, 10.1, 47.14], [1.54, 10.1, 47.08], [5.73, 0.23, 45.68], [2.78, 10.03, 45.68], [2.94, 0.27, 45.68], [1.54, 10.1, 44.29], [4.41, 10.1, 44.23], [2.86, 0.23, 42.83], [5.65, 10.03, 42.83], [0.07, 0.27, 42.83], [4.41, 10.1, 41.43], [1.54, 10.1, 41.38], [5.73, 0.23, 39.98], [2.78, 10.03, 39.98], [2.94, 0.27, 39.98], [1.53, 10.09, 38.62], [4.38, 10.12, 38.49], [2.86, 0.2, 37.12], [5.64, 10.13, 37.07], [0.1, 0.28, 37.12], [4.47, 10.15, 35.67], [1.51, 10.03, 35.8], [0.01, 0.26, 33.9], [2.62, 10.05, 34.32], [2.88, 0.19, 34.31], [1.39, 9.95, 33.12], [1.43, 2.22, 52.55], [5.73, 4.18, 51.49], [2.64, 2.22, 51.31], [3.06, 4.19, 51.4], [1.52, 2.22, 49.89], [4.47, 2.23, 49.99], [2.88, 4.17, 48.5], [5.64, 2.18, 48.56], [0.08, 4.21, 48.55], [4.41, 2.23, 47.14], [1.54, 2.23, 47.08], [5.73, 4.17, 45.68], [2.78, 2.16, 45.68], [2.94, 4.21, 45.68], [1.54, 2.23, 44.29], [4.41, 2.23, 44.23], [2.86, 4.17, 42.83], [5.65, 2.16, 42.83], [0.07, 4.21, 42.83], [4.41, 2.23, 41.43], [1.54, 2.23, 41.38], [5.73, 4.17, 39.98], [2.78, 2.16, 39.98], [2.94, 4.21, 39.98], [1.53, 2.21, 38.54], [4.4, 2.21, 38.49], [2.87, 4.21, 37.16], [5.72, 2.22, 37.17], [0.08, 4.11, 37.1], [4.33, 2.18, 35.7], [1.4, 2.2, 35.44], [5.69, 4.21, 34.18], [3.01, 2.24, 34.46], [2.95, 4.21, 34.37], [3.98, 2.15, 32.82]], "relaxed_positions_A": [[2.69, 4.28, 8.39], [0.87, 5.69, 7.93], [5.45, 1.11, 9.17], [4.42, 3.37, 9.7], [0.08, 5.21, 9.97], [1.68, 1.09, 10.69], [2.86, 2.94, 11.35], [1.43, 4.65, 11.76], [0.02, 0.66, 12.57], [4.08, 2.48, 13.21], [5.73, 4.3, 13.84], [1.43, 0.33, 14.65], [2.87, 2.05, 15.09], [1.65, 3.87, 15.72], [2.87, 5.69, 16.34], [4.3, 1.51, 16.78], [5.73, 3.44, 17.6], [4.08, 5.26, 18.22], [2.87, 1.19, 18.85], [1.43, 3.12, 19.67], [2.87, 4.83, 20.1], [4.52, 0.76, 20.73], [5.73, 2.58, 21.36], [4.3, 4.3, 21.79], [2.87, 0.33, 22.61], [1.22, 2.15, 23.24], [2.87, 3.97, 23.86], [4.3, 0.0, 24.68], [5.73, 1.72, 25.12], [4.52, 3.54, 25.74], [5.73, 5.37, 26.37], [1.43, 1.17, 26.8], [2.76, 3.18, 27.57], [1.23, 5.05, 28.24], [0.14, 0.69, 28.94], [4.4, 2.7, 29.45], [0.08, 4.36, 30.08], [1.67, 0.4, 30.91], [3.07, 2.2, 31.2], [1.6, 3.84, 31.6], [5.55, 10.18, 8.39], [3.74, 11.59, 7.93], [2.59, 7.01, 9.17], [1.55, 9.27, 9.7], [2.95, 11.11, 9.97], [4.55, 6.99, 10.69], [5.73, 8.84, 11.35], [4.29, 10.55, 11.76], [2.89, 6.56, 12.57], [1.22, 8.38, 13.21], [2.87, 10.2, 13.84], [4.3, 6.23, 14.65], [5.73, 7.95, 15.09], [4.52, 9.77, 15.72], [5.73, 11.59, 16.34], [1.43, 7.41, 16.78], [2.87, 9.34, 17.6], [1.22, 11.16, 18.22], [5.73, 7.09, 18.85], [4.3, 9.02, 19.67], [5.73, 10.73, 20.1], [1.65, 6.66, 20.73], [2.87, 8.48, 21.36], [1.43, 10.2, 21.79], [5.73, 6.23, 22.61], [4.08, 8.05, 23.24], [5.73, 9.87, 23.86], [1.43, 5.9, 24.68], [2.87, 7.62, 25.12], [1.65, 9.44, 25.74], [2.87, 11.27, 26.37], [4.3, 7.08, 26.81], [5.71, 9.06, 27.65], [4.03, 10.83, 28.29], [3.15, 6.57, 29.02], [1.56, 8.54, 29.58], [2.78, 10.41, 30.2], [4.56, 6.13, 31.05], [5.49, 8.13, 30.76], [4.39, 9.83, 31.72], [1.43, 6.15, 52.54], [5.73, 8.11, 51.48], [2.64, 6.15, 51.31], [3.06, 8.12, 51.39], [1.52, 6.16, 49.89], [4.47, 6.16, 49.99], [2.88, 8.1, 48.49], [5.64, 6.11, 48.55], [0.08, 8.14, 48.54], [4.41, 6.16, 47.13], [1.54, 6.16, 47.08], [5.73, 8.1, 45.68], [2.78, 6.09, 45.68], [2.94, 8.14, 45.68], [1.54, 6.16, 44.28], [4.41, 6.16, 44.22], [2.86, 8.1, 42.82], [5.65, 6.09, 42.82], [0.08, 8.14, 42.83], [4.41, 6.16, 41.43], [1.54, 6.16, 41.37], [5.73, 8.1, 39.97], [2.78, 6.09, 39.97], [2.94, 8.14, 39.97], [1.52, 6.14, 38.62], [4.38, 6.12, 38.53], [2.87, 8.12, 37.17], [5.64, 6.17, 37.12], [0.03, 8.11, 37.14], [4.46, 6.1, 35.72], [1.5, 6.16, 35.86], [5.67, 8.12, 34.31], [2.59, 6.17, 34.38], [3.03, 8.09, 34.42], [1.34, 6.27, 33.21], [1.43, 10.09, 52.54], [5.73, 0.25, 51.48], [2.64, 10.08, 51.31], [3.06, 0.26, 51.39], [1.52, 10.09, 49.89], [4.47, 10.09, 49.99], [2.88, 0.24, 48.49], [5.64, 10.05, 48.55], [0.08, 0.27, 48.54], [4.41, 10.09, 47.13], [1.54, 10.1, 47.08], [5.73, 0.23, 45.68], [2.78, 10.03, 45.68], [2.94, 0.27, 45.68], [1.54, 10.09, 44.28], [4.41, 10.1, 44.22], [2.86, 0.23, 42.82], [5.65, 10.03, 42.82], [0.08, 0.27, 42.83], [4.41, 10.09, 41.43], [1.54, 10.1, 41.37], [5.73, 0.23, 39.97], [2.78, 10.03, 39.97], [2.94, 0.27, 39.97], [1.53, 10.09, 38.62], [4.38, 10.11, 38.5], [2.87, 0.2, 37.12], [5.65, 10.11, 37.08], [0.1, 0.28, 37.12], [4.48, 10.16, 35.67], [1.51, 10.03, 35.8], [-0.0, 0.25, 33.92], [2.63, 10.03, 34.32], [2.88, 0.2, 34.31], [1.39, 9.95, 33.13], [1.43, 2.22, 52.54], [5.73, 4.18, 51.48], [2.64, 2.21, 51.31], [3.06, 4.19, 51.39], [1.52, 2.22, 49.89], [4.47, 2.22, 49.99], [2.88, 4.17, 48.49], [5.64, 2.18, 48.55], [0.08, 4.2, 48.54], [4.41, 2.23, 47.13], [1.54, 2.23, 47.08], [5.73, 4.16, 45.68], [2.78, 2.16, 45.68], [2.94, 4.2, 45.68], [1.54, 2.23, 44.28], [4.41, 2.23, 44.22], [2.86, 4.16, 42.82], [5.65, 2.16, 42.82], [0.08, 4.2, 42.83], [4.41, 2.23, 41.43], [1.54, 2.23, 41.37], [5.73, 4.16, 39.97], [2.78, 2.16, 39.97], [2.94, 4.2, 39.97], [1.52, 2.21, 38.53], [4.4, 2.2, 38.49], [2.87, 4.2, 37.15], [5.72, 2.21, 37.17], [0.08, 4.12, 37.11], [4.32, 2.18, 35.7], [1.39, 2.2, 35.45], [5.68, 4.19, 34.18], [3.0, 2.2, 34.45], [2.93, 4.22, 34.37], [3.98, 2.17, 32.82]], "largest_force_eV_per_A": 0.04}, "notes_on_the_results": {"warnings": ["BaTiO₃'s bare levels, and so the dipole, are those of its partly filled plane, and may be far from a real surface's. So may the line-up, where the crystals hardly bond.", "The joined cell has rearranged, moving an atom of O in BaTiO₃ by 2.4 Å, and another search could end elsewhere."]}, "run_times": ["structure search with the learned potential PET-MAD and D3 (185 atoms): 844 s on 16 vCPUs (AMD EPYC).", "r²SCAN+rVV10 potentials and edges of a bulk crystal in our DFT code, 2 runs (5 to 8 atoms): 6 to 8 s each on 16 vCPUs (AMD EPYC, Intel Xeon).", "HSE06 band edges of a bulk crystal in our DFT code, 2 runs (5 to 8 atoms): 6 to 11 s each on 16 vCPUs (AMD EPYC).", "r²SCAN+rVV10 relaxation of a slab in our DFT code, 5 runs (80 to 185 atoms): 189 to 1,422 s each on 16 vCPUs (Intel Xeon).", "r²SCAN+rVV10 single point of a slab in our DFT code, 5 runs (80 to 185 atoms): 48 to 350 s each on 16 vCPUs (AMD EPYC, Intel Xeon)."]}